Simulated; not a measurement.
{"formula": "Ca4GeSi", "space_group": "R-3m", "property": "Raman spectrum", "method": {"name": "harmonic modes at Γ, from force constants, Born charges and Raman tensors by perturbation theory in r²SCAN, with Placzek's formula for a powder's areas at 532 nm and 300 K, off resonance", "program": "The DFT code, with our own scripts for the modes, their symmetries and their areas", "known_error": "In our tests on 40 insulators, half of 110 measured Raman lines were met within 1.4%, and nine in ten within 7%; the line of largest area was the one that is measured strongest in 8 of 10 crystals (whose spectra we took from memory), and no efficiency was set against a measured one."}, "notes": ["Strongest means of largest area. Widths aren't calculated, and a narrow line may stand taller."], "caution": "Some of these results are doubtful; see the notes after them.", "structure": {"cell": {"a": 5.068, "c": 24.827}, "sites": [["Ca", "6c", 0, 0, 0.1251], ["Ca", "6c", 0, 0, 0.3751], ["Ge", "3a", 0, 0, 0], ["Si", "3b", 0, 0, 0.5]], "relaxed_in": "r²SCAN", "starting_structure": "a guess, made by putting other elements into another crystal's structure, and relaxing or resizing it with learned potentials"}, "values": {"lines_allowed_by_symmetry": 4, "strongest_line_cm-1": 194, "strongest_line_percent_of_area": 55, "strongest_line_efficiency_1e-9_per_cm_per_sr": 770, "total_efficiency_1e-9_per_cm_per_sr": 1400, "lines": [{"frequency_cm-1": 165, "symmetry": "Eg", "area_percent_of_strongest": "<1", "kinetic_energy_and_motion": "Ca 100%"}, {"frequency_cm-1": 192, "symmetry": "A1g", "area_percent_of_strongest": 32, "kinetic_energy_and_motion": "Ca 100%"}, {"frequency_cm-1": 194, "symmetry": "Eg", "area_percent_of_strongest": 100, "kinetic_energy_and_motion": "Ca 100%"}, {"frequency_cm-1": 194, "symmetry": "A1g", "area_percent_of_strongest": 49, "kinetic_energy_and_motion": "Ca 100%"}], "optical_modes_by_where_symmetry_allows_them": {"Raman": "2A1g + 2Eg", "infrared": "3A2u + 3Eu"}, "mean_electronic_permittivity": 9.75}, "ground_state": {"method": "r²SCAN", "program": "dft", "energy_above_hull_meV_per_atom": 0, "magnetic_order": "none"}, "notes_on_the_results": {"notes": ["A spectrum might not resolve the strongest and the lines at 191.8 and 193.6 cm⁻¹. As one line, they would have an efficiency of 1391 × 10⁻⁹ per cm and steradian, but only vibrations that symmetry makes equal count as one line here.", "For the three strongest lines, the sites with at least 15% of the kinetic energy are: Ca1 (51%) and Ca2 (49%) in the Eg line at 194 cm⁻¹; Ca2 (81%) and Ca1 (19%) in the A1g line at 194 cm⁻¹; Ca1 (81%) and Ca2 (19%) in the A1g line at 192 cm⁻¹. An element's sites are numbered in the structure's order.", "With a least direct gap of only 0.80 eV in r²SCAN, the Raman strengths are rough, and in our test a gap of 1.2 eV gave ZnO the wrong strongest line. They grow fast as a gap narrows, so any error in the gap shows in them, and a laser of 2.33 eV that is near the real gap, or above it, gives other strengths, by resonance.", "A separate calculation of its harmonic spectrum, by frozen waves, found no imaginary mode at its own wavevectors.", "The remaining notes are on the crystal's structure and ground state.", "At its size, the gap in r²SCAN is typically 20 to 40% too narrow, by our tests, and can be under half the real one."]}, "run_times": {"this_property": ["r²SCAN DFPT Γ-point phonons, permittivity and Born charges with their ground state (6 atoms, 242 k-points, 512-point k-mesh for the density and further k-points of its own for the field's response): 1.9 min on 16 vCPUs (Intel Xeon).", "r²SCAN DFPT Raman tensors and χ⁽²⁾ with their ground state (6 atoms, 5×5×5 k-mesh, 12×12×12 k-mesh for the density and further k-points of its own for the field's response): 4.2 min on 16 vCPUs (Intel Xeon).", "Together these used 98 vCPU-minutes."]}}